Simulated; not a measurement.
{"series": "Wet etching by HF₂⁻ with NH₄⁺, with 3 further water molecules: SiH₂(OH) bound to a dopant", "what_changes": "the group that leaves", "about": "These values are gathered from the members' own records, and the series may have further members that aren't given here. A pair of members is compared in the methods that have both. The methods disagree on it if two put it in opposite orders, each by more than any stated margin, and it's otherwise too close to tell if one is within that margin. Signs are counted likewise. A percentage is null where the mean size is within the margin. Agreement between methods doesn't show that they're right.", "quantities": [{"quantity": "the free-energy barrier at 25 °C, in kJ/mol, as the largest rise from the separate reactants, their complex or an intermediate", "methods_and_checks": ["Each cluster is a free molecule, whose name gives the bond that breaks after a dash, or as atoms 1 and 2 of its SMILES, and one step's rate isn't a film's etch rate. The functionals' values are def2-TZVPD single points by PySCF 2.15.1, in SMD water unless another continuum is named, on B3LYP-D4's structures, which a learned potential proposed, and with B3LYP-D4's vibrations. Any CCSD(T) is Psi4 1.11's DLPNO, with MP2's correction to the basis limit and ωB97M-V's solvation. The separate reactants are the cluster alone, and the etchant with its waters, each at 1 mol/L but for water, which is pure. Every method's barrier is along the path whose top is the lowest found by ωB97M-V, though it may start from a minimum beside that path, and every method's highest free energy is on that same path, which needn't be the lowest by the other methods. These calculations missed their check against measurements. ωB97M-V's barriers are 13 kJ/mol (17%) off on average for molecules in water, and order 49 of 53 clearly different pairs rightly, but its differences are about as far off as the measured ones are large. Against films' etch rates it's 27 kJ/mol (30%) off for Si, Ge and their compounds, and 44 (54%) too low for metals' oxides. It orders only 24 of 35 clear pairs of films rightly, and wrongly makes nitride faster than silica in dilute HF, and Ge slower than Si in H₂O₂.", "The etchant's parts start together, and the cost of bringing them together from a dilute bath is left out."], "members": [{"member": "SiH₂(OH)–SiH₃", "note": "Associative. Its zero leaves out the coming together of HF₂⁻ and NH₄⁺ from a dilute bath, whose free energy is +11 kJ/mol by ωB97M-V at 1 mol/L, from three waters round each. Its record lists a doubt.", "ωB97M-V": 72.7, "PBE0-D3(BJ)": 78.1, "r²SCAN-D4": 70.9, "LC-ωPBE-D3(BJ)": 90.4, "CCSD(T)": 80.1, "ωB97M-V in C-PCM": 79.5}, {"member": "SiH₂(OH)–BH₃⁻", "note": "Direct. Its zero leaves out the coming together of HF₂⁻ and NH₄⁺ from a dilute bath, whose free energy is +11 kJ/mol by ωB97M-V at 1 mol/L, from three waters round each.", "ωB97M-V": 93.1, "PBE0-D3(BJ)": 83.4, "r²SCAN-D4": 74.5, "LC-ωPBE-D3(BJ)": 87.5, "CCSD(T)": 96.1, "ωB97M-V in C-PCM": 93.5}, {"member": "SiH₂(OH)–PH₂", "note": "Associative. Its zero leaves out the coming together of HF₂⁻ and NH₄⁺ from a dilute bath, whose free energy is +11 kJ/mol by ωB97M-V at 1 mol/L, from three waters round each.", "ωB97M-V": 58.6, "PBE0-D3(BJ)": 53.6, "r²SCAN-D4": 52.7, "LC-ωPBE-D3(BJ)": 55.2, "CCSD(T)": 65.8, "ωB97M-V in C-PCM": 61.9}, {"member": "SiH₂(OH)–AsH₂", "note": "Associative. Its zero leaves out the coming together of HF₂⁻ and NH₄⁺ from a dilute bath, whose free energy is +11 kJ/mol by ωB97M-V at 1 mol/L, from three waters round each.", "ωB97M-V": 51.5, "PBE0-D3(BJ)": 50.2, "r²SCAN-D4": 44.6, "LC-ωPBE-D3(BJ)": 50.7, "ωB97M-V in C-PCM": 49.1}, {"member": "SiH₂(OH)–SbH₂", "note": "Associative. Its zero leaves out the coming together of HF₂⁻ and NH₄⁺ from a dilute bath, whose free energy is +11 kJ/mol by ωB97M-V at 1 mol/L, from three waters round each.", "ωB97M-V": 48.7, "PBE0-D3(BJ)": 49.8, "r²SCAN-D4": 45.3, "LC-ωPBE-D3(BJ)": 47.6, "ωB97M-V in C-PCM": 49.8}], "agreement": {"margin": 4.0, "all methods": {"on_each_member's_sign": {"agree": 5, "disagree": 0}, "on_each_pair's_order": {"agree": 6, "disagree": 0, "too_close_to_tell": 4}}, "PBE0-D3(BJ) against ωB97M-V": {"on_each_member's_sign": {"agree": 5, "disagree": 0}, "on_each_pair's_order": {"agree": 7, "disagree": 0, "too_close_to_tell": 3}, "mean_difference": -1.9, "mean_absolute_difference_as_percent_of_the_mean_size": 6.9, "mean_absolute_difference_in_changes_between_members_as_percent_of_their_mean_size": 33.0}, "r²SCAN-D4 against ωB97M-V": {"on_each_member's_sign": {"agree": 5, "disagree": 0}, "on_each_pair's_order": {"agree": 8, "disagree": 0, "too_close_to_tell": 2}, "mean_difference": -7.32, "mean_absolute_difference_as_percent_of_the_mean_size": 11.3, "mean_absolute_difference_in_changes_between_members_as_percent_of_their_mean_size": 33.7}, "LC-ωPBE-D3(BJ) against ωB97M-V": {"on_each_member's_sign": {"agree": 5, "disagree": 0}, "on_each_pair's_order": {"agree": 8, "disagree": 0, "too_close_to_tell": 2}, "mean_difference": 1.36, "mean_absolute_difference_as_percent_of_the_mean_size": 8.8, "mean_absolute_difference_in_changes_between_members_as_percent_of_their_mean_size": 44.7}, "ωB97M-V in C-PCM against ωB97M-V": {"on_each_member's_sign": {"agree": 5, "disagree": 0}, "on_each_pair's_order": {"agree": 9, "disagree": 0, "too_close_to_tell": 1}, "mean_difference": 1.84, "mean_absolute_difference_as_percent_of_the_mean_size": 4.3, "mean_absolute_difference_in_changes_between_members_as_percent_of_their_mean_size": 19.4}, "CCSD(T) against ωB97M-V": {"on_each_member's_sign": {"agree": 3, "disagree": 0}, "on_each_pair's_order": {"agree": 3, "disagree": 0}, "mean_difference": 5.87, "mean_absolute_difference_as_percent_of_the_mean_size": 7.8, "mean_absolute_difference_in_changes_between_members_as_percent_of_their_mean_size": 12.8}}}, {"quantity": "the path's highest free energy above the separate reactants at 25 °C, in kJ/mol", "methods_and_checks": ["Each cluster is a free molecule, whose name gives the bond that breaks after a dash, or as atoms 1 and 2 of its SMILES, and one step's rate isn't a film's etch rate. The functionals' values are def2-TZVPD single points by PySCF 2.15.1, in SMD water unless another continuum is named, on B3LYP-D4's structures, which a learned potential proposed, and with B3LYP-D4's vibrations. Any CCSD(T) is Psi4 1.11's DLPNO, with MP2's correction to the basis limit and ωB97M-V's solvation. The separate reactants are the cluster alone, and the etchant with its waters, each at 1 mol/L but for water, which is pure. Every method's barrier is along the path whose top is the lowest found by ωB97M-V, though it may start from a minimum beside that path, and every method's highest free energy is on that same path, which needn't be the lowest by the other methods. These calculations missed their check against measurements. ωB97M-V's barriers are 13 kJ/mol (17%) off on average for molecules in water, and order 49 of 53 clearly different pairs rightly, but its differences are about as far off as the measured ones are large. Against films' etch rates it's 27 kJ/mol (30%) off for Si, Ge and their compounds, and 44 (54%) too low for metals' oxides. It orders only 24 of 35 clear pairs of films rightly, and wrongly makes nitride faster than silica in dilute HF, and Ge slower than Si in H₂O₂.", "The etchant's parts start together, and the cost of bringing them together from a dilute bath is left out."], "members": [{"member": "SiH₂(OH)–SiH₃", "ωB97M-V": 72.7, "PBE0-D3(BJ)": 78.1, "r²SCAN-D4": 70.9, "LC-ωPBE-D3(BJ)": 90.4, "CCSD(T)": 80.1, "ωB97M-V in C-PCM": 79.5}, {"member": "SiH₂(OH)–BH₃⁻", "ωB97M-V": 93.1, "PBE0-D3(BJ)": 83.4, "r²SCAN-D4": 74.5, "LC-ωPBE-D3(BJ)": 87.5, "CCSD(T)": 96.1, "ωB97M-V in C-PCM": 93.5}, {"member": "SiH₂(OH)–PH₂", "ωB97M-V": 58.6, "PBE0-D3(BJ)": 53.6, "r²SCAN-D4": 52.7, "LC-ωPBE-D3(BJ)": 55.2, "CCSD(T)": 65.8, "ωB97M-V in C-PCM": 61.9}, {"member": "SiH₂(OH)–AsH₂", "ωB97M-V": 51.5, "PBE0-D3(BJ)": 50.2, "r²SCAN-D4": 44.6, "LC-ωPBE-D3(BJ)": 50.7, "ωB97M-V in C-PCM": 49.1}, {"member": "SiH₂(OH)–SbH₂", "ωB97M-V": 48.7, "PBE0-D3(BJ)": 49.8, "r²SCAN-D4": 45.3, "LC-ωPBE-D3(BJ)": 47.6, "ωB97M-V in C-PCM": 49.8}], "agreement": {"margin": 4.0, "all methods": {"on_each_member's_sign": {"agree": 5, "disagree": 0}, "on_each_pair's_order": {"agree": 6, "disagree": 0, "too_close_to_tell": 4}}, "PBE0-D3(BJ) against ωB97M-V": {"on_each_member's_sign": {"agree": 5, "disagree": 0}, "on_each_pair's_order": {"agree": 7, "disagree": 0, "too_close_to_tell": 3}, "mean_difference": -1.9, "mean_absolute_difference_as_percent_of_the_mean_size": 6.9, "mean_absolute_difference_in_changes_between_members_as_percent_of_their_mean_size": 33.0}, "r²SCAN-D4 against ωB97M-V": {"on_each_member's_sign": {"agree": 5, "disagree": 0}, "on_each_pair's_order": {"agree": 8, "disagree": 0, "too_close_to_tell": 2}, "mean_difference": -7.32, "mean_absolute_difference_as_percent_of_the_mean_size": 11.3, "mean_absolute_difference_in_changes_between_members_as_percent_of_their_mean_size": 33.7}, "LC-ωPBE-D3(BJ) against ωB97M-V": {"on_each_member's_sign": {"agree": 5, "disagree": 0}, "on_each_pair's_order": {"agree": 8, "disagree": 0, "too_close_to_tell": 2}, "mean_difference": 1.36, "mean_absolute_difference_as_percent_of_the_mean_size": 8.8, "mean_absolute_difference_in_changes_between_members_as_percent_of_their_mean_size": 44.7}, "ωB97M-V in C-PCM against ωB97M-V": {"on_each_member's_sign": {"agree": 5, "disagree": 0}, "on_each_pair's_order": {"agree": 9, "disagree": 0, "too_close_to_tell": 1}, "mean_difference": 1.84, "mean_absolute_difference_as_percent_of_the_mean_size": 4.3, "mean_absolute_difference_in_changes_between_members_as_percent_of_their_mean_size": 19.4}, "CCSD(T) against ωB97M-V": {"on_each_member's_sign": {"agree": 3, "disagree": 0}, "on_each_pair's_order": {"agree": 3, "disagree": 0}, "mean_difference": 5.87, "mean_absolute_difference_as_percent_of_the_mean_size": 7.8, "mean_absolute_difference_in_changes_between_members_as_percent_of_their_mean_size": 12.8}}}]}